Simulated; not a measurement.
{"formula": "YSc4Si4", "space_group": "P2_12_12_1", "property": "Bader charges", "method": {"name": "r²SCAN, with Bader's analysis of the density", "program": "our DFT code", "known_error": "In our tests on over 100 crystals, our DFT code's and VASP's mean charges of an element differed by 0.01 e in the median, and by about 0.3 e at most, in perchlorates, where our DFT code's match a calculation with all the electrons."}, "notes": ["Sites are numbered by element in the order of the structure's list, and are given only where an element's atoms differ by 0.05 e or more.", "A Bader charge is not an oxidation state: in a salt it's usually smaller, and in an alloy it also counts how the atoms share the space.", "Our own script averages the atoms' charges, and gives any maximum of the density on a bond between two like atoms of a non-metal or metalloid to those atoms.", "Electrons between the atoms, as in an electride, count as an atom's unless the density has a maximum there."], "caution": "The crystal's structure or ground state is in some doubt; see the notes after the results.", "values": {"mean_charges_e": {"Y": 1.58, "Sc": 1.47, "Si": -1.86}, "charges_of_unlike_sites_e": {"Sc1": 1.45, "Sc2": 1.47, "Sc3": 1.44, "Sc4": 1.5, "Si1": -1.83, "Si2": -1.83, "Si3": -1.85, "Si4": -1.94}, "mean_basin_volumes_Å3": {"Y": 16.3, "Sc": 12.0, "Si": 28.3}}, "structure": {"cell": {"a": 7.026, "b": 7.303, "c": 13.841}, "sites": [["Y", "4a", 0.2353, 0.1772, 0.1564], ["Sc", "4a", 0.0738, 0.6748, 0.8769], ["Sc", "4a", 0.0746, 0.6779, 0.1264], ["Sc", "4a", 0.0959, 0.5046, 0.5011], ["Sc", "4a", 0.2276, 0.1825, 0.8523], ["Si", "4a", 0.0268, 0.3698, 0.0014], ["Si", "4a", 0.0895, 0.4632, 0.7121], ["Si", "4a", 0.1045, 0.4737, 0.2924], ["Si", "4a", 0.2246, 0.1103, 0.4992]], "relaxed_in": "r²SCAN", "starting_structure": "a guess, made by putting other elements into another crystal's structure, and relaxing or resizing it with learned potentials"}, "ground_state": {"method": "r²SCAN", "program": "our DFT code", "energy_above_hull_meV_per_atom": 15, "magnetic_order": "ferromagnetic", "kind_of_order_is_decided_in_this_method": false}, "notes_on_the_results": {"notes": ["The remaining notes are on the crystal's structure and ground state.", "The magnetic order is undecided, since the lowest states are too close to rank with confidence. DFT often gives a metal weak moments that the real one lacks, so this one's may not be real."]}, "run_times": {"this_property": ["Our DFT code, r²SCAN single point with Bader charges (36 atoms, 144 k-points, spin-polarised): 4.3 min on 16 vCPUs (Intel Xeon)."]}}